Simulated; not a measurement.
{"formula": "Fr3Na(O2)4", "space_group": "I-42m", "property": "band gap", "method": {"name": "HSE06, without phonons or spin–orbit coupling, but for the values that name the coupling", "program": "dft", "known_error": "We have no test on such magnets, and in our tests on 44 magnetic insulators of 3d metals HSE06 missed the measured gap by 0.7 eV on average."}, "notes": ["That is with the moments along c, and is only an estimate, since a magnet's band edges may be other states in the two methods.", "Coordinates of k are in the reciprocal axes of the conventional cell.", "The remaining notes are on the crystal's structure and ground state.", "Nearly all the compounds of Fr from which the hull is built are copies of like elements' compounds, so a missing competing phase is likelier than usual.", "r²SCAN can choose the wrong magnetic order, or give one to a crystal that really has none."], "caution": "The crystal's structure or ground state is in some doubt; see the notes after the results.", "structure": {"cell": {"a": 8.034, "c": 8.435}, "sites": [["Fr", "2a", 0, 0, 0], ["Fr", "4d", 0, 0.5, 0.25], ["Na", "2b", 0, 0, 0.5], ["O", "8i", 0.1485, 0.1485, 0.3142], ["O", "8i", 0.2287, 0.2287, 0.4299]], "relaxed_in": "r²SCAN", "starting_structure": "a guess, made by putting other elements into another crystal's structure, with its cell estimated from like compounds, by learned potentials and a fit to DFT's volumes"}, "values": {"band_gap_eV": 2.51, "gap_type": "indirect, but nearly direct", "valence_top_at": "zone-boundary point k = (0.5, 0.5, 0)", "conduction_bottom_at": "zone-boundary point k = (0.5, 0, 0.5)", "least_direct_gap_eV": 2.53, "least_direct_gap_at": "zone-boundary point k = (0.5, 0, 0.5)", "band_gap_with_spin_orbit_eV": 2.5, "sizes_of_the_largest_moments_within_atomic_spheres_μB": {"O": 0.33}}, "ground_state": {"method": "r²SCAN", "program": "dft", "energy_above_hull_meV_per_atom": 42, "band_gap_eV": 0.77, "band_gap_with_spin_orbit_eV": 0.76, "magnetic_order": "antiferromagnetic", "kind_of_order_is_decided_in_this_method": false}, "notes_on_the_results": {"notes": ["The gap with spin–orbit coupling is HSE06's, less the 0.01 eV that the coupling takes from the gap in r²SCAN on this structure.", "The remaining notes are on the crystal's structure and ground state.", "Started from a learned potential's guess instead, DFT relaxes the crystal into another form, with space group I4/mmm and 22.48 Å³ per atom, which is 31 meV per atom lower, and which the energy above the hull doesn't count.", "The magnetic order is undecided, since the lowest states are too close to rank with confidence.", "The gap depends on the order: in r²SCAN and on the same k-points, another state, with a net moment of 2.0 μB per formula unit, has a gap that is 0.20 eV narrower."]}, "run_times": {"this_property": ["HSE06 single point with band energies (12 atoms, 3×3×3 k-mesh, bands at 4 k-points, spin-polarised): 61 s on 32 vCPUs (Intel Xeon)."]}}